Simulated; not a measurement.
{"formula": "LiRaP", "space_group": "Pnma", "property": "orbital make-up of the electronic states", "method": {"name": "r²SCAN+rVV10, with Löwdin's projections of the states", "program": "our DFT code", "known_error": "In our tests on 61 crystals, our DFT code and VASP agreed within 0.05 eV on a centre and 1 point on a share nine times in ten, but another choice of orbitals often changes a share by 10 to 60% of itself, and typically moves a centre by 0.1 eV, or by 0.3 for an early metal's d and 0.7 for a metal's p."}, "notes": ["Our DFT code projects the states on free atoms' orbitals, made orthogonal by Löwdin's method, and our own script averages over energy, so counts and shares are approximate.", "A shell's centre is the mean energy of the middle 80% of its filled states, over all its element's atoms, and its marks are the means around their 10% and 90% points. Its count includes its share of the bonds, so a formally empty shell has one too.", "Energies are from the valence-band top, and states are counted down to −17 eV. A shell may have gaps between its marks, so its centre is a mean and needn't be a level. Weight in a distant band can pull a mark far out, and the centre too.", "The shares of the highest filled and the lowest empty state are means over any states that are degenerate with them. Those within 0.3 eV can differ, since a flatter band nearby can outweigh that state.", "The rest of the states lies in shells that aren't named, such as most elements' outer s, or in no orbital, as between the atoms. Most metals' empty p shells aren't projected on, so their neighbours' counts and shares take in part of that weight.", "The empty d shell of Ra is projected on for the shares, and not for the counts.", "The d shell of Ra is wide enough to take in part of the neighbours' states, so its weight in the filled states can be too high.", "The values leave out spin–orbit coupling.", "The remaining notes are on the crystal's structure and ground state.", "Nearly all the compounds of Ra from which the hull is built are copies of like elements' compounds, so a missing competing phase is likelier than usual.", "The gap in r²SCAN+rVV10 is typically 20 to 30% too narrow, by our tests."], "structure": {"cell": {"a": 7.799, "b": 4.455, "c": 9.464}, "sites": [["Li", "4c", 0.1099, 0.25, 0.0249], ["Ra", "4c", 0.01, 0.25, 0.6903], ["P", "4c", 0.2887, 0.25, 0.4213]], "relaxed_in": "r²SCAN+rVV10", "starting_structure": "a guess, made by putting other elements into another crystal's structure, with its cell estimated from like compounds, by learned potentials and a fit to DFT's volumes"}, "values": {"filled_shells": {"P 3p": {"electrons_per_atom": 4.9, "centre_eV": -1.0, "lower_mark_eV": -1.9, "upper_mark_eV": -0.3}}, "shares_within_0.3_eV_of_the_valence_band_top_percent": {"P 3p": 84, "Ra 6d": 10, "the rest": 6}, "shares_within_0.3_eV_of_the_conduction_band_bottom_percent": {"Ra 6d": 82, "P 3p": 7, "the rest": 11}, "shares_of_the_highest_filled_state_percent": {"P 3p": 91, "Ra 6d": 4, "the rest": 4}, "shares_of_the_lowest_empty_state_percent": {"Ra 6d": 85, "P 3p": 6, "the rest": 10}}, "ground_state": {"method": "r²SCAN+rVV10", "program": "our DFT code", "energy_above_hull_meV_per_atom": 0, "magnetic_order": "none"}, "run_times": {"this_property": ["Our DFT code, r²SCAN+rVV10 single point with density of states, 2 runs (12 atoms, 72 k-points, 546-point k-mesh for the density of states): 37 to 49 s each on 16 vCPUs (Intel Xeon).", "Of these, the runs added for the analysis of the shells (methods run: r²SCAN+rVV10) used 9.9 vCPU-minutes.", "Of these, the runs added for the analysis of the band edges (methods run: r²SCAN+rVV10) used 13 vCPU-minutes.", "A calculation may also rest on runs that weren't added for it."]}}